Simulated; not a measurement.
{"reaction": "Sc(Me-amd)Cp2 + HI → Sc(Me-amd)CpI + CpH", "what": "Protolysis in the gas: the I of HI takes the place of Cp on Sc, and that leaves with its H.", "abbreviations": {"Me-amd": "N,N'-dimethylacetamidinate, C4H9N2", "CpH": "cyclopentadiene, C5H6", "Cp": "cyclopentadienyl, C5H5"}, "about": "One reaction of two uncharged molecules in the gas. The first is a precursor for atomic layer or chemical vapour deposition, a fragment of one or the product of its earlier exchanges, and the other a co-reactant, etchant, by-product or radical that it may meet. Such reactions run where doses overlap, and are only analogues of those on a surface. The reaction was listed by rule, so the same pair may react faster in another way, and its molecules may never have been made. Each is taken as a monomer, though some, such as BH3 and many of Al's, dimerise. Formulas show which atoms are joined, and no multiple bonds.", "method": {"program": "PySCF 2.15.1, in Gaussian basis sets with density fitting. Elements beyond Kr have scalar-relativistic core potentials, and lighter ones no relativity.", "search": "The learned potential OrbMol-v2 searched each molecule's shapes, conformers and spins. It sought the path from random guesses with the bonds half made, and by drawing the free molecules together, and followed each saddle down on both sides. Isomers of one complex are taken to interconvert freely.", "structures": "The lowest few forms of each molecule and the lowest path's saddles were relaxed in ωB97X-D3(BJ), in def2-TZVP with def2-SVP on C and H. So were that path's intermediates, and the reactants' complex and the deepest one where the potential binds them by over 34 kJ/mol, in one whole spin. That functional also gave the harmonic vibrations (by finite differences), the dipoles, the Mayer bond orders and the Hirshfeld charges, whose free atoms are spherical, spin-restricted Hartree–Fock ones.", "energies": "Single points on those structures in def2-TZVPD, with no counterpoise correction. ωB97M-V is the main method, and each molecule has the spin that is lowest in it. Open shells are unrestricted, and so is a singlet saddle, pair's complex or molecule with a partly filled d shell, where ωB97X-D3(BJ) finds that lower. Those states were tested for stability only in that functional, from which the others start. The d⁰ molecules of Cr, Ru and Os were tested too, unless a doubt says otherwise, but are taken as open shells only where all four functionals prefer that by 8 kJ/mol or more, since exact exchange favours it. Other singlet molecules are restricted and untested. r²SCAN has no exact exchange, and usually puts barriers too low. Spin–orbit coupling is left out, but for the levels of free O, OH and halogen atoms, which are from separate first-order PBE0 runs in our DFT code.", "thermal_terms": "Ideal gases at 1 bar, of rigid rotors with unscaled harmonic vibrations, each in one conformer. The entropy of modes under about 100 cm⁻¹ is damped by Grimme's formula. All the methods share these terms.", "rates": "Transition-state theory from the free reactants over each saddle, with Eckart's tunnelling. That is in series with their meeting, as hard spheres 5 Å across, and with the products' parting, by detailed balance with such a meeting (or for a single product, with its falling apart at kT/h). They're forward rates, in the limit of high pressure, with any complex in a steady state. An error of 10 kJ/mol changes one eightfold at 300 °C. The shared entropies' error can be tenfold too, and isn't in the spread."}, "known_errors": ["Against measurements on small molecules, ωB97M-V missed three of our five marks. Its reaction enthalpies are off by 7 kJ/mol on average (8%) in 27 cases with no transition metal, which passed, and by 20 (24%) in 14 with one, which missed. Its 16 rates of abstraction are off threefold on average, which passed. Its 12 other rates are off twentyfold, and their changes between like cases by 106%, which missed. The worst are its only two of transition metals: Ti(NMe2)4 with NH3 is ten million times too slow, for no known reason, and Fe(CO)4 with H2, which changes spin, 20,000 times too fast. Its 20 activation energies are off by 7 kJ/mol (42%), which missed. In that order CCSD(T), which lacks that Ti case, is off by 6%, 16%, elevenfold, eightfold and 21%. Four more cases have no calculated rate. Nearly all the rates are of silanes and germanes, and none is of Mo, W, Ru, Rh or Ir, nor of an exchange between centres, a silylation, an addition to an oxo or a transfer of O.", "In 47 random cases with a rate, most of them small, a separate search from other random starts gave one over ten times higher in 1 (2%), by 300,000 times, and over ten times lower in 2.", "DFT refines only the potential's lowest saddle for a stage, unless that fails. "], "molecules": {"Sc(Me-amd)Cp2": {"spin": "singlet", "reacting_bonds": ["Sc–C 2.47 Å, order 0.37; summed over that group's 5 donor atoms, 1.74"], "charges_e": ["Sc +0.42"], "dipole_D": 2.59, "symmetry_number": 1}, "HI": {"spin": "singlet", "reacting_bonds": ["H–I 1.61 Å, order 0.99"], "dipole_D": 0.51, "symmetry_number": 1}, "Sc(Me-amd)CpI": {"spin": "singlet", "reacting_bonds": ["Sc–I 2.70 Å, order 0.96"], "charges_e": ["Sc +0.43"], "dipole_D": 4.91, "symmetry_number": 1}, "CpH": {"spin": "singlet", "reacting_bonds": ["H–C 1.11 Å, order 0.92"], "dipole_D": 0.49, "symmetry_number": 2}}, "reaction_enthalpy_at_298_K_kJ_mol": {"ωB97M-V": -23.6, "PW6B95-D3(BJ)": -18.9, "PBE0-D3(BJ)": -29.6, "r²SCAN-D4": -24.4, "range": "10.7 kJ/mol, 44% of their mean size", "signs": "agree"}, "of_which_zero_point_kJ_mol": 11.3, "ωB97M-V_reaction_free_energy_at_1_bar_kJ_mol": {"100 °C": -34.2, "200 °C": -36.7, "300 °C": -39.1, "400 °C": -41.2}, "paths": [{"whole_spin": "singlet", "tries": 232, "path": "The lowest found. A lower one may exist.", "stages": [{"imaginary_mode_cm-1": "867i", "enthalpy_over_the_free_reactants_at_298_K_kJ_mol": {"ωB97M-V": 42.6, "PW6B95-D3(BJ)": 25.4, "PBE0-D3(BJ)": 18.0, "r²SCAN-D4": 14.1, "range": "28.5 kJ/mol, 114% of their mean size", "signs": "agree"}, "of_which_zero_point_kJ_mol": 1.8, "entropy_at_298_K_J_mol_K": -167.4, "parting": ["Sc–C 2.54 Å, order 0.30; summed over that group's 5 donor atoms, 1.38", "H–I 1.82 Å, order 0.58"], "forming": ["Sc–I 3.37 Å, order 0.32", "H–C 1.50 Å, order 0.29"], "charge_on_the_first_reactants_atoms_e": 0.09, "structure_Å": "Sc 0.00 0.00 0.00; C -1.44 0.28 -3.17; H -2.15 1.11 -3.34; H -1.78 -0.58 -3.77; H -0.47 0.60 -3.58; N -1.29 -0.05 -1.77; C -2.33 -0.50 -1.08; C -3.69 -0.69 -1.69; H -4.03 0.26 -2.14; H -4.44 -1.02 -0.96; H -3.64 -1.43 -2.50; N -2.04 -0.74 0.19; C -3.00 -1.19 1.16; H -2.46 -1.51 2.07; H -3.70 -0.39 1.47; H -3.59 -2.05 0.83; C 1.97 -1.37 0.94; H 2.71 -0.85 1.54; C 2.03 -1.55 -0.49; H 2.97 -1.59 -1.03; C 0.86 -2.32 -0.86; H 0.61 -2.63 -1.87; C 0.12 -2.57 0.29; H -0.83 -3.09 0.34; C 0.79 -1.96 1.41; H 0.44 -1.96 2.44; C 1.16 1.94 0.96; H 2.21 2.09 0.72; C 0.64 1.24 2.08; H 1.23 0.74 2.85; C -0.77 1.28 2.00; H -1.46 0.80 2.70; C -1.13 2.03 0.86; H -2.14 2.22 0.51; C 0.06 2.45 0.22; H 0.12 3.02 -0.71; I 2.08 1.16 -2.39; H 1.98 -0.27 -1.25"}], "lowest_complexes_found": [{"what": "the products' complex", "enthalpy_over_the_free_reactants_at_298_K_kJ_mol": {"ωB97M-V": -55.8, "PW6B95-D3(BJ)": -55.1, "PBE0-D3(BJ)": -57.9, "r²SCAN-D4": -51.1, "range": "6.8 kJ/mol, 12% of their mean size", "signs": "agree"}, "entropy_at_298_K_J_mol_K": -151.3, "parting": ["Sc–C 3.00 Å, order 0.13; summed over that group's 5 donor atoms, 0.23", "H–I 3.29 Å, order 0.00"], "forming": ["Sc–I 2.74 Å, order 0.91", "H–C 1.11 Å, order 0.90"], "charge_on_the_first_reactants_atoms_e": 0.24}]}], "rates": {"°C": [100, 200, 300, 400], "log10_rate_constant_cm3_per_molecule_and_s": {"ωB97M-V": [-20.9, -19.6, -18.7, -18.0], "PW6B95-D3(BJ)": [-18.5, -17.7, -17.1, -16.7], "PBE0-D3(BJ)": [-17.5, -16.9, -16.4, -16.1], "r²SCAN-D4": [-16.9, -16.4, -16.1, -15.8], "range": [4.0, 3.2, 2.6, 2.2]}, "ωB97M-V_log10_chance_per_collision": [-11.3, -10.0, -9.1, -8.5], "ωB97M-V_limited_at_300_°C_by": "a saddle", "ωB97M-V_tunnelling_factor_at_the_highest_saddle": [1.7, 1.4, 1.2, 1.2]}, "run_times": ["search over shapes, conformers and spins, with the learned potential OrbMol-v2, 2 runs (27 to 36 atoms): 159 to 373 s each on 16 vCPUs (AMD EPYC).", "ωB97X-D3(BJ) relaxations and vibrations, and single points in four functionals, in PySCF, 2 runs (27 to 36 atoms): 4,375 to 10,709 s each on 16 vCPUs (AMD EPYC, Intel Xeon).", "search over shapes, conformers and spins, with the learned potential OrbMol-v2, 2 runs (2 to 11 atoms): 7 to 20 s each on 4 vCPUs (AMD EPYC, Intel Xeon).", "ωB97X-D3(BJ) relaxations and vibrations, and single points in four functionals, in PySCF, 2 runs (2 to 11 atoms): 11 to 154 s each on 4 vCPUs (AMD EPYC).", "search for a reaction's path, with the learned potential OrbMol-v2, 2 runs (38 atoms): 2,839 to 4,444 s each on 16 vCPUs (AMD EPYC).", "ωB97X-D3(BJ) saddle search and vibrations, and single points in four functionals, in PySCF (38 atoms): 7,731 s on 32 vCPUs (AMD EPYC).", "ωB97X-D3(BJ) relaxation of a complex, its vibrations, and single points in four functionals, in PySCF (38 atoms): 12,345 s on 32 vCPUs (Intel Xeon)."]}